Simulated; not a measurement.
{"film": "amorphous In–Zn oxide (In:Zn = 1:1)", "defect": "one added F", "series": "Added F atoms in amorphous In–Zn oxide (In:Zn = 1:1), from site to site", "method": "Plane-wave PAW DFT in our DFT code, at the one k-point (¼, ¼, ¼) and at the film's own fixed lattice. r²SCAN found the structures, with the middle of a smooth cutoff at 330 eV in the searches and then at 540 eV. HSE06, DD-PBE0 and HISS are single points at those structures, at 510 eV. DD-PBE0 has 1/ε∞ = 0.248 of exact exchange, by the film's calculated ε∞, and HISS is a double range-separated hybrid. An even number of electrons was relaxed without spin, and then tested for a lower magnetic state in r²SCAN, but not in the hybrids. \"HSE06, relaxed\" is no single point, but has each structure converged again in HSE06. At each charge DFT relaxed starting structures about the site. Where a first round of those gave a form of the wanted sort, with an even number of electrons, a learned potential proposed more. The lowest form of that sort was taken, which needn't be the lowest in the cell. Where hops were searched, it then settled, step by step, into any lower minimum that it reaches with its charge kept, either over less than 0.2 eV or, if that minimum is no hop away, by a way no higher than its lowest hop. The film wasn't annealed about it. Only the ion F⁻ was searched, between the film's atoms or in the place of an O that it pushes out. The first starts lay within about 3.5 Å of the chosen O, and were followed wherever they relaxed to. A hop moves the defect by over 1.5 Å, or changes which anions are bonded to each other. It keeps its charge all the way, and in r²SCAN has a barrier back of at least 0.15 eV. Ways on which the charge leaves for a band weren't aimed at, and don't count. A move of under 2.5 Å counts only if the ion both loses a metal and gains one. Changing places with an O was hardly searched. A hop may only cross the void that it's in, and leaving that can take several times as much, so the lowest doesn't show how mobile it is. A hop's barrier is r²SCAN's highest saddle over the start, with no zero-point energy or correction for images. Where it has several, those within 0.1 eV of that one were tested too, and some lower ones, as where its prefactor is large. Its rate adds the waiting time over any of them that lengthens the wait by a quarter or more in some method. An untested one may still be the slowest. A rate is along that one way, and counts no time in any minimum but the start. A hop's end may fall further. A single hop may be undone, so these aren't the activation energies of diffusion. Climbing-image nudged elastic bands (NEBs) ran towards the likeliest neighbouring minima. A saddle was sought at each hump, and any that converged was relaxed down both sides, until saddles, or NEBs with no hump, joined the two ends, or a few rounds had run. The lowest hops found are given, with each sort of end in turn. Rates are from harmonic transition-state theory with quantum modes and no thermal expansion, times Skodje and Truhlar's tunnelling factor for a parabolic barrier. A prefactor is one saddle's rate divided by exp(−barrier/kT), so it includes the zero-point energy, which the barrier leaves out. Every method's rate has r²SCAN's prefactor, in which any other mode within 15 cm⁻¹ of zero counts as 15. The modes are the whole cell's, at the lower cutoff. Structures and charges are r²SCAN's. A way that was still unjoined after a few rounds of NEBs was dropped, unless those put it under every joined hop, in which case more were run. In, Ga and Zn count as bonded to O, F or N within 2.65, 2.35 and 2.5 Å, and to Cl within 0.35 more. Two anions are bonded within 2.1 Å, or 2.3 with Cl. A metal's count of O leaves out an added O₂. Its bond to O is broken or made if it passes that length by 0.15 Å on both sides.", "film's_making": "The film is modelled by 7 cubic, periodic and stoichiometric cells of 162 atoms, with no surface and no hydrogen of their own. A learned potential cooled each from a melt, at 10 K/ps from 1,900 to 700 K, at no pressure. 5 more of this film's cells were dropped for beginning to crystallise. r²SCAN relaxed the cells to zero pressure, though a cube keeps a shear stress of about 1 GPa, and aged them: it put a vacancy (neutral, and +2) or a proton at each O, or a hydride beside each metal atom, relaxed, undid that and relaxed again, and kept any form that was over 0.04 eV lower with no O–O or metal–metal bond. A wider search can still find lower ones. A sputtered or ALD film isn't made so, and its structure may differ.", "known_errors": "At 14 sites of seven such defects in two compositions, r²SCAN's search was repeated with about twice the starts and paths. Two, of F and Cl in an O's place, found lower starts and hadn't ended. Of the others' 14 lowest barriers, eight stayed within 0.05 eV, and six fell, by 3 to 23%, so a lower hop is often missed. Converged again in cells four times as large, in r²SCAN at the lower cutoff, 13 barriers moved by 0.06 eV (root mean square; 4% of their mean), and one of them by about 20%. Another, which moves 26 atoms, didn't converge there. At the same structures, 94 r²SCAN barriers, none of them O₂'s, differed in VASP by 0.05 eV (root mean square; 4% of their mean), and the oxide ion's by 9%. Against the RPA at the same structures, 131 barriers of F, Cl, N₂ and the oxide ion differed by 8% in r²SCAN, 4% in HSE06, 5% in DD-PBE0 and 14% in HISS (root mean squares, over their mean of 1.3 eV). These defects' prefactors weren't tested, and nor was the harmonic approximation.", "lab_check": "We know of no measured barrier or rate that is surely this defect's, so these values are unchecked.", "cell": {"atoms": "In36 Zn36 O90", "side_Å": 12.79, "film's_density_g/cm³": 6.32}, "site": "cell 5, site 97, an O that was chosen at random, apart from its cell's others", "charges": [{"charge": "−1", "start": {"it_is": "a fluoride ion", "its_anions": [{"atom": "F", "its_metals_(and_how_many_O_each_has)": "Zn at 2.06 Å (3 O), In at 2.12 Å (5 O)", "Bader_charge_e": -0.8}]}, "search": "42 relaxations at neighbouring places, 45 NEBs and 31 saddles, some of which may be the same", "hops": [{"hop": "F moves to another place", "its_move_Å": 4.81, "its_metals": {"kept": "none", "lost": "InZn", "gained": "In2Zn"}, "saddles_on_the_way": 4, "film's_change": {"furthest_move": "F by 4.81 Å", "move_over_0.5_Å": "1 F, 7 O, 3 Zn and 2 In", "bonds_broken": "4 In–O and 2 Zn–O", "bonds_made": "2 In–O and 4 Zn–O"}, "saddle": {"its_unstable_mode_moves_most": "F", "its_anions": [{"atom": "F", "its_metals_(and_how_many_O_each_has)": "Zn at 1.98 Å (4 O), In at 2.13 Å (5 O)", "Bader_charge_e": -0.8}], "atoms_within_3.5_Å_of_the_moving_F_xyz": "F 0.00 0.00 0.00; Zn 1.31 0.93 -1.15; In -1.83 -0.40 1.02; O -0.49 -1.92 1.63; O -0.48 2.10 -1.44; O 2.73 -0.11 -0.39; O -2.65 -0.27 -0.92; O -1.53 1.90 1.54; In -0.42 3.16 0.32; O 2.06 1.97 2.02", "imaginary_wavenumber_cm⁻¹": 83}, "end": {"it_is": "a fluoride ion", "its_anions": [{"atom": "F", "its_metals_(and_how_many_O_each_has)": "In at 2.18 Å (4 O), Zn at 2.22 Å (4 O), In at 2.32 Å (4 O)", "Bader_charge_e": -0.81}]}, "end_over_the_start_eV": {"r²SCAN": 1.1, "HSE06": 1.11, "DD-PBE0": 1.11, "HISS": 0.97, "HSE06, relaxed": 1.14}, "barrier_eV": {"r²SCAN": 1.32, "HSE06": 1.29, "DD-PBE0": 1.29, "HISS": 1.24, "HSE06, relaxed": 1.33}, "barrier's_range_across_methods": {"eV": 0.1, "percent_of_their_mean": 7}, "zero-point_change_eV": 0.02, "rates": {"100 °C": {"prefactor_THz": 1.1, "log10_of_the_rate_per_second": {"r²SCAN": -5.9, "HSE06": -5.4, "DD-PBE0": -5.5, "HISS": -4.7, "HSE06, relaxed": -6.0}, "range_in_decades": 1.3}, "250 °C": {"prefactor_THz": 1.2, "log10_of_the_rate_per_second": {"r²SCAN": -0.7, "HSE06": -0.3, "DD-PBE0": -0.4, "HISS": 0.2, "HSE06, relaxed": -0.8}, "range_in_decades": 0.9}, "400 °C": {"prefactor_THz": 1.3, "log10_of_the_rate_per_second": {"r²SCAN": 2.2, "HSE06": 2.4, "DD-PBE0": 2.4, "HISS": 2.8, "HSE06, relaxed": 2.1}, "range_in_decades": 0.7}}, "notes": ["Much of the cell rearranges on the way, so its barrier and prefactor may depend strongly on the cell's size."]}, {"hop": "F moves to another place", "its_move_Å": 3.3, "its_metals": {"kept": "In", "lost": "Zn", "gained": "InZn2"}, "saddles_on_the_way": 3, "film's_change": {"furthest_move": "F by 3.30 Å", "move_over_0.5_Å": "1 F, 9 O, 4 Zn and 1 In", "bonds_broken": "6 In–O and 6 Zn–O", "bonds_made": "5 In–O and 2 Zn–O"}, "saddle": {"its_unstable_mode_moves_most": "F", "its_anions": [{"atom": "F", "its_metals_(and_how_many_O_each_has)": "In at 2.10 Å (4 O), Zn at 2.32 Å (4 O), In at 2.42 Å (5 O)", "Bader_charge_e": -0.81}], "atoms_within_3.5_Å_of_the_moving_F_xyz": "F 0.00 0.00 0.00; In -1.20 0.65 1.59; Zn 0.60 -2.15 0.65; In 0.91 -0.26 -2.22; O -1.13 0.64 -2.15; O -0.43 -1.31 2.13; O 1.70 -1.67 -0.96; O 1.56 1.68 -1.52; O -0.97 2.53 0.73; In -0.32 2.52 -1.20; Zn -2.30 -0.73 -1.54; Zn 2.78 1.86 0.03"}, "end": {"it_is": "a fluoride ion", "its_anions": [{"atom": "F", "its_metals_(and_how_many_O_each_has)": "Zn at 2.03 Å (3 O), In at 2.26 Å (5 O), Zn at 2.29 Å (4 O), In at 2.48 Å (4 O)", "Bader_charge_e": -0.82}]}, "end_over_the_start_eV": {"r²SCAN": 0.93, "HSE06": 1.0, "DD-PBE0": 1.0, "HISS": 1.01, "HSE06, relaxed": 1.02}, "barrier_eV": {"r²SCAN": 2.02, "HSE06": 2.18, "DD-PBE0": 2.17, "HISS": 2.33, "HSE06, relaxed": 2.13}, "barrier's_range_across_methods": {"eV": 0.31, "percent_of_their_mean": 14}, "notes": ["It has no rates, as the start or the saddle has another imaginary mode, or the saddle none.", "Much of the cell rearranges on the way, so its barrier and prefactor may depend strongly on the cell's size."]}], "barriers_of_the_other_hops_that_were_found,_in_r²SCAN_at_the_lower_cutoff_eV": [2.12, 2.12, 2.23, 2.37, 2.48, 2.69], "notes": ["While its hops were searched, it settled 0.14 eV under the first search's lowest form, in r²SCAN, and they start from there."]}], "note_on_the_runs": "A run of rough relaxations has up to four, with the time of all and the steps of the longest.", "run_times": ["rough r²SCAN relaxations of a search, in our DFT code, 12 runs (163 atoms): 227 to 1,485 s each on 4 vCPUs (AMD EPYC, Intel Xeon).", "rough r²SCAN bands, with their saddles and descents, in our DFT code, 45 runs (163 atoms): 254 to 8,373 s each on 4 vCPUs (AMD EPYC, Intel Xeon).", "r²SCAN saddle search and single point, in our DFT code, 2 runs (163 atoms): 205 to 530 s each on 8 vCPUs (AMD EPYC, Intel Xeon).", "single points in HSE06, DD-PBE0, HISS, with the search for lower states, in our DFT code, 4 runs (163 atoms): 40 to 61 s each on one H100.", "HSE06 saddle search and single point, in our DFT code, 2 runs (163 atoms): 32 to 79 s each on one H100.", "r²SCAN relaxation and single point, in our DFT code, 2 runs (163 atoms): 394 to 490 s each on 8 vCPUs (Intel Xeon).", "HSE06 relaxation and single point, in our DFT code, 2 runs (163 atoms): 22 to 23 s each on one H100.", "the whole cell's rough r²SCAN force constants, by finite differences, in our DFT code, 4 runs (163 atoms): 182 to 183 s each on one H100.", "single points in r²SCAN, HSE06, DD-PBE0, HISS, with the search for lower states, in our DFT code, 2 runs (163 atoms): 41 to 56 s each on one H100."]}